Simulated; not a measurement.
{"series": "Pairs of F on a site of O with a defect on a site of O in bixbyite In2O3, at the charge +1", "what_changes": "the partner", "about": "These values are gathered from the members' own records, and the series may have further members that aren't given here. A pair of members is compared in the methods that have both. The methods disagree on it if two put it in opposite orders, each by more than any stated margin, and it's otherwise too close to tell if one is within that margin. Signs are counted likewise. A percentage is null where the mean size is within the margin. Agreement between methods doesn't show that they're right.", "quantities": [{"quantity": "the relaxation volume with the Fermi level tied to the conduction band's edge, in Å³", "methods_and_checks": ["Plane-wave PAW DFT, from supercells' stresses, with each method on its own lattice. Against measurements, and as a share of their mean size, HSE06 missed the volumes of 12 dopants in Si, Ge, GaAs and diamond by 20% on average, the pressure shifts of 16 levels in Si, Ge, GaAs and InP by 19%, and the traceless dipoles of 6 defects in Si and diamond by 26%, with every clear sign right. Most of those levels' shifts are largely the band's own. No other host was checked, and so no oxide or nitride."], "members": [{"member": "C on a site of O", "HSE06": 13.5, "DD-r²SCAN": 12.4, "r²SCAN": 12.7}, {"member": "N on a site of O", "HSE06": 10.7, "DD-r²SCAN": 10.3, "r²SCAN": 10.0}], "agreement": {"margin": 0.7, "all methods": {"on_each_member's_sign": {"agree": 2, "disagree": 0}, "on_each_pair's_order": {"agree": 1, "disagree": 0}}, "DD-r²SCAN against HSE06": {"on_each_member's_sign": {"agree": 2, "disagree": 0}, "on_each_pair's_order": {"agree": 1, "disagree": 0}, "mean_difference": -0.75, "mean_absolute_difference_as_percent_of_the_mean_size": 6.2, "mean_absolute_difference_in_changes_between_members_as_percent_of_their_mean_size": 25.0}, "r²SCAN against HSE06": {"on_each_member's_sign": {"agree": 2, "disagree": 0}, "on_each_pair's_order": {"agree": 1, "disagree": 0}, "mean_difference": -0.75, "mean_absolute_difference_as_percent_of_the_mean_size": 6.2, "mean_absolute_difference_in_changes_between_members_as_percent_of_their_mean_size": 3.6}}}]}